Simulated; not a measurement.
{"series": "Pairs of P on a site of N with a defect on a site of N in wurtzite GaN, at the charge +1", "what_changes": "the partner", "about": "These values are gathered from the members' own records, and the series may have further members that aren't given here. A pair of members is compared in the methods that have both. The methods disagree on it if two put it in opposite orders, each by more than any stated margin, and it's otherwise too close to tell if one is within that margin. Signs are counted likewise. A percentage is null where the mean size is within the margin. Agreement between methods doesn't show that they're right.", "quantities": [{"quantity": "the relaxation volume with the Fermi level tied to the conduction band's edge, in Å³", "methods_and_checks": ["Plane-wave PAW DFT, from supercells' stresses, with each method on its own lattice. Against measurements, and as a share of their mean size, HSE06 missed the volumes of 12 dopants in Si, Ge, GaAs and diamond by 20% on average, the pressure shifts of 16 levels in Si, Ge, GaAs and InP by 19%, and the traceless dipoles of 6 defects in Si and diamond by 26%, with every clear sign right. Most of those levels' shifts are largely the band's own. No other host was checked, and so no oxide or nitride."], "members": [{"member": "As on a site of N", "HSE06": 36.8, "DD-r²SCAN": 36.3, "r²SCAN": 36.6}, {"member": "a vacancy of N", "HSE06": 19.5, "DD-r²SCAN": 19.1, "r²SCAN": 19.0}], "agreement": {"margin": 0.7, "all methods": {"on_each_member's_sign": {"agree": 2, "disagree": 0}, "on_each_pair's_order": {"agree": 1, "disagree": 0}}, "DD-r²SCAN against HSE06": {"on_each_member's_sign": {"agree": 2, "disagree": 0}, "on_each_pair's_order": {"agree": 1, "disagree": 0}, "mean_difference": -0.45, "mean_absolute_difference_as_percent_of_the_mean_size": 1.6, "mean_absolute_difference_in_changes_between_members_as_percent_of_their_mean_size": 0.6}, "r²SCAN against HSE06": {"on_each_member's_sign": {"agree": 2, "disagree": 0}, "on_each_pair's_order": {"agree": 1, "disagree": 0}, "mean_difference": -0.35, "mean_absolute_difference_as_percent_of_the_mean_size": 1.2, "mean_absolute_difference_in_changes_between_members_as_percent_of_their_mean_size": 1.7}}}]}